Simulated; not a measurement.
{"material": "Fd-3m YPt₂(100) on Pnma Sr₂Sn(001)", "family": "metals on semiconductors and insulators", "design": {"substrate": "Sr2Sn", "film": "YPt2", "fit": 1}, "method": "One abrupt interface between two stoichiometric slabs in vacuum, at 0 K, with the film strained to the substrate. Indices are on the axes of each space group's standard setting. Each crystal was relaxed beforehand in r²SCAN+rVV10 in VASP. The learned potential PET-MAD ranked its faces and endings, and with D3 chose the arrangement, and but for magnetic metals and some other magnets set the film's thinning and inner displacements and each slab's far face, which DFT holds as they are. r²SCAN+rVV10 in our DFT code (PAW, 480 eV, dipole correction) relaxed up to 6 Å on each side of the interface, and the same atoms of each slab alone, for up to three pairs of endings. The values are those of the pair with the highest work of separation less the cost of its two cuts, which is the potential's less what the bare slabs gain in DFT. Band edges are those of the unstrained bulk crystals in HSE06, plus any spin–orbit shift from r²SCAN in VASP, lined up by the atoms' potentials in each slab's middle, and followed to the interface along any field there.", "check_against_measurements": {"summary": "The barriers were compared with published measurements on 249 pairs, whatever face was measured and with a pair's two barriers related by its measured gap, and were 0.45 eV off for electrons and 0.53 for holes (root mean square), with the largest misses on wide gaps. Their differences between two substrates under one metal beat predicting none, though for electrons only narrowly without the gaps of over 5 eV, but those between two metals on one substrate didn't: they were 0.44 eV off against 0.38, though 70% of those measured at 0.2 eV or more had the right sign. The works were compared with those of 62 pairs, mostly from liquid drops on ceramics or glass and then raised by 28% (the median by which the solid metals' calculated surface energies exceed their liquids' measured surface tensions), and were 0.76 J/m² too high on average, most of all on nitrides, SiC and diamond, and their differences were worse than predicting none (1.04 against 0.54 J/m²). The dipole is unchecked. Where two metals' barriers were calculated to differ by 0.65 eV or more, the measured difference was typically a third of that, so a ranking of metals is the calculation's, and may not hold in real contacts. The 25 electron barriers that were calculated at 0.6 eV or less, with 1.5 eV or more for holes, were 0.5 eV too low on average. About a fifth of the library was added after this comparison: most of its magnets, ordered alloys and semimetals, every crystal of over 24 atoms, and those with Pr, Nd or a noble gas. Eleven electron barriers with those metals, seven of them Cr's, were then 0.77 eV off, or 0.43 without Cr on BN, which was 2.2 eV too low. Three more were stopped unfinished.", "properties": {"electron barrier": {"bar": "missed, with an error in a change of substrate of 0.63 eV, against a bar of 0.40 and 1.31 for predicting no change", "least_change_taken_as_resolved": "0.65 eV"}, "hole barrier": {"bar": "missed, with an error in a change of substrate of 0.80 eV, against a bar of 0.40 and 1.71 for predicting no change", "least_change_taken_as_resolved": "0.8 eV"}}, "failed": {"a barrier's change between two metals on one substrate": "an error of 0.44 eV, against a bar of 0.40 and 0.38 for predicting no change", "work of separation": "an error in a change of 1.04 J/m², against a bar of 0.45 and 0.54 for predicting no change"}}, "known_limit": "Against measurements of liquid metals on crystals with a gap, this method's works of separation did worse than predicting no change. They are those of ideal, clean faces, and can be many times the measured ones, above all on diamond, SiC and nitrides.", "warnings": ["Nothing tests how far the two crystals would react in time, or whether this interface could be grown. Other faces, endings or oxygen contents can give very different values."], "substrate": {"formula": "Sr2Sn", "space_group": "Pnma", "lattice_lengths_A": [8.388, 5.35, 10.078], "face": "(001)", "cells_in_the_ending": 1, "outer_planes_before_relaxing": "Sr, Sn at 0.7 Å, Sr at 1.1 Å, Sr at 2.6 Å", "on_the_relaxed_bare_face": "each element's outermost atom lies at a depth of 0.0 Å for Sr and 0.7 Å for Sn", "hse06_gap_eV": 0.53, "r2scan_rvv10_gap_without_spin_orbit_coupling_eV": 0.47, "spin_orbit_coupling_included": true, "bare_ionisation_energy_eV": 2.68, "bare_electron_affinity_eV": 2.16}, "film": {"formula": "YPt2", "space_group": "Fd-3m", "lattice_lengths_A": [7.633, 7.633, 7.633], "face": "(100)", "cells_in_the_ending": 1, "outer_planes_before_relaxing": "Pt₂, Y at 1.0 Å, Pt₂ at 1.9 Å, Y at 2.9 Å", "on_the_relaxed_bare_face": "each element's outermost atom lies at a depth of 0.0 Å for Pt and 0.6 Å for Y", "note": "The lattice lengths are the unstrained crystal's, and the bare levels the strained film's.", "bare_work_function_eV": 4.43}, "fit": "3 cells of YPt₂(100) on 2 of Sr₂Sn(001), with [011] along [010], in 89.8 Å² and 123 atoms; the film is strained by +3.6% and −0.9% in the plane and −1.2% along its normal", "values": {"electron_barrier_eV": 0.36, "hole_barrier_eV": 0.17, "work_of_separation_J_per_m2": 1.93, "shortest_distance_across_A": 2.65, "interface_dipole_eV": 1.91}, "standard_errors": {}, "definitions": {"electron_barrier_eV": "The substrate's conduction edge less the Fermi level.", "hole_barrier_eV": "The Fermi level less the substrate's valence edge.", "work_of_separation_J_per_m2": "The energy to part the interface into two relaxed slabs, with the film still strained.", "shortest_distance_across_A": "The shortest distance between an atom of the substrate and one of the film.", "interface_dipole_eV": "How far joining raises the film's levels against the substrate's, from where a common vacuum level puts them."}, "search": ["the learned potential PET-MAD, with D3's dispersion, relaxed 30 placings of 3 pairs of endings, and has a work of separation of 1.97 J/m² for this one", "Sr₂Sn ends, before relaxing and in one cell of its face, in Sr, Sn at 0.7 Å, Sr at 1.1 Å, Sr at 2.6 Å", "YPt₂ ends, before relaxing and in one cell of its face, in Pt₂, Y at 1.0 Å, Pt₂ at 1.9 Å, Y at 2.9 Å"], "other_endings": ["in the same DFT with YPt₂ ending in Pt, Y at 1.0 Å, Pt₂ at 1.9 Å, Y at 2.9 Å (the cut goes through a plane of Pt₂, and leaves it partly filled, with Pt), which ranks 0.24 J/m² behind: electron barrier 0.49 eV, hole barrier 0.04 eV, dipole +1.32 eV and work of separation 1.66 J/m², with a bare work function of 3.96 eV for YPt₂ and Pt–Sn nearest across (its joined cell's furthest atom, of Pt, moved 0.74 Å; less sure, for charge in r²SCAN's own bands)", "in the same DFT with YPt₂ ending in Y, Pt₂ at 1.0 Å, Y at 1.9 Å, Pt₂ at 2.9 Å, which ranks 0.43 J/m² behind: electron barrier 0.47 eV, hole barrier 0.06 eV, dipole +0.85 eV and work of separation 1.52 J/m², with a bare work function of 3.47 eV for YPt₂ and Pt–Sr nearest across (its joined cell's furthest atom, of Y, moved 2.80 Å; less sure, for charge in r²SCAN's own bands, a rearranged joined cell and a rearranged bare slab)"], "bonding": "shortest distance across 2.65 Å (Pt–Sn, the film's atom first); contacts within 1.17 times their covalent radii and 0.7 Å of both atoms' shortest: Pt–Sn 4.5 per nm² at 2.65–2.72 Å, Pt–Sr 13.4 per nm² at 2.85–3.55 Å, Y–Sr 2.2 per nm² at 3.33–3.61 Å", "structure": {"cell_A": [[5.35, 0.0, 0.0], [0.0, 16.776, 0.0], [0.0, 0.0, 50.4]], "symbols": "Sr Sn Sr Sr Sn Sr Sr Sn Sr Sr Sn Sr Sr Sn Sr Sr Sn Sr Sr Sn Sr Sr Sn Sr Sr Sn Sr Sr Sn Sr Sr Sn Sr Sr Sn Sr Sr Sn Sr Sr Sn Sr Sr Sn Sr Sr Sn Sr Sr Sn Sr Sr Sn Sr Sr Sn Sr Sr Sn Sr Y Pt Pt Y Pt Pt Y Pt Pt Y Pt Pt Y Pt Pt Y Pt Pt Y Pt Pt Y Pt Pt Y Pt Pt Y Pt Pt Y Pt Pt Y Pt Pt Y Pt Pt Y Pt Pt Y Pt Pt Y Pt Pt Y Pt Pt Y Pt Pt Y Pt Pt Y Pt Pt Y Pt Pt", "substrate_atoms": 60, "positions_from_the_learned_potential_A": [[4.01, 3.94, 6.62], [1.34, 2.15, 7.37], [1.33, 7.22, 7.34], [4.01, 1.19, 9.04], [4.01, 6.26, 9.26], [1.34, 4.05, 10.11], [1.34, 8.21, 11.48], [4.01, 2.11, 12.22], [4.01, 5.5, 12.56], [1.34, 2.88, 14.04], [1.34, 6.28, 14.38], [4.01, 0.18, 15.13], [4.01, 4.37, 16.52], [1.34, 2.09, 17.26], [1.34, 7.08, 17.6], [4.01, 1.31, 19.08], [4.01, 6.3, 19.42], [1.34, 4.02, 20.16], [1.34, 8.21, 21.55], [4.01, 2.11, 22.3], [4.01, 5.5, 22.64], [1.34, 2.88, 24.12], [1.34, 6.28, 24.46], [4.01, 0.18, 25.2], [3.98, 4.27, 26.56], [1.3, 1.94, 27.28], [1.33, 7.2, 27.61], [3.97, 1.23, 29.37], [3.91, 6.19, 29.34], [1.23, 4.25, 29.9], [4.01, 12.33, 6.62], [1.34, 10.54, 7.37], [1.33, 15.6, 7.34], [4.01, 9.58, 9.04], [4.01, 14.64, 9.26], [1.34, 12.44, 10.11], [1.34, 16.6, 11.48], [4.01, 10.5, 12.22], [4.01, 13.89, 12.56], [1.34, 11.27, 14.04], [1.34, 14.67, 14.38], [4.01, 8.57, 15.13], [4.01, 12.76, 16.52], [1.34, 10.48, 17.26], [1.34, 15.47, 17.6], [4.01, 9.7, 19.08], [4.01, 14.69, 19.42], [1.34, 12.4, 20.16], [1.34, 16.6, 21.55], [4.01, 10.5, 22.3], [4.01, 13.89, 22.64], [1.34, 11.27, 24.12], [1.34, 14.67, 24.46], [4.01, 8.57, 25.2], [4.04, 12.68, 26.61], [1.49, 10.48, 27.31], [1.27, 15.35, 27.86], [4.23, 9.53, 29.15], [3.89, 14.42, 29.55], [1.7, 11.8, 30.66], [4.18, 5.97, 43.78], [1.96, 1.89, 42.94], [1.96, 4.46, 42.94], [4.55, 3.17, 41.96], [0.31, 5.97, 41.36], [2.99, 5.98, 40.94], [1.88, 3.19, 40.08], [4.6, 4.59, 39.25], [4.61, 1.78, 39.26], [1.9, 5.98, 38.33], [3.24, 3.18, 37.36], [0.56, 3.18, 37.36], [4.6, 6.06, 36.38], [1.92, 1.71, 35.56], [1.91, 4.56, 35.48], [4.64, 3.24, 34.7], [0.56, 5.82, 33.52], [3.3, 5.99, 33.69], [2.0, 2.98, 32.86], [4.11, 4.57, 31.54], [4.74, 2.08, 32.08], [4.18, 0.38, 43.78], [1.96, 13.08, 42.94], [1.96, 15.65, 42.94], [4.55, 14.36, 41.96], [0.31, 0.37, 41.36], [2.99, 0.39, 40.94], [1.88, 14.37, 40.08], [4.6, 15.78, 39.25], [4.61, 12.96, 39.26], [1.9, 0.39, 38.33], [3.24, 14.36, 37.36], [0.56, 14.37, 37.36], [4.6, 0.31, 36.4], [1.9, 12.89, 35.6], [1.94, 15.67, 35.45], [4.61, 14.33, 34.46], [0.6, 0.33, 33.68], [3.32, 0.38, 33.69], [1.94, 14.97, 32.26], [4.64, 15.93, 31.67], [4.52, 13.13, 31.81], [4.18, 11.56, 43.78], [1.96, 7.48, 42.94], [1.96, 10.06, 42.94], [4.55, 8.77, 41.96], [0.31, 11.56, 41.36], [2.99, 11.57, 40.94], [1.88, 8.78, 40.08], [4.6, 10.18, 39.25], [4.61, 7.37, 39.26], [1.9, 11.57, 38.33], [3.24, 8.77, 37.36], [0.56, 8.77, 37.36], [4.58, 11.58, 36.4], [1.83, 7.37, 35.44], [1.89, 10.14, 35.44], [4.55, 8.82, 34.51], [0.52, 11.67, 33.67], [3.21, 11.67, 33.66], [1.87, 8.24, 32.36], [4.52, 10.05, 31.97], [4.55, 7.38, 31.66]], "relaxed_positions_A": [[4.01, 3.94, 6.62], [1.34, 2.15, 7.37], [1.33, 7.22, 7.34], [4.01, 1.19, 9.04], [4.01, 6.26, 9.26], [1.34, 4.05, 10.11], [1.34, 8.21, 11.48], [4.01, 2.11, 12.22], [4.01, 5.5, 12.56], [1.34, 2.88, 14.04], [1.34, 6.28, 14.38], [4.01, 0.18, 15.13], [4.01, 4.37, 16.52], [1.34, 2.09, 17.26], [1.34, 7.08, 17.6], [4.01, 1.31, 19.08], [4.01, 6.3, 19.42], [1.34, 4.02, 20.16], [1.34, 8.21, 21.55], [4.01, 2.11, 22.3], [4.01, 5.5, 22.64], [1.34, 2.88, 24.12], [1.34, 6.28, 24.46], [4.01, 0.18, 25.2], [4.0, 4.27, 26.55], [1.32, 1.97, 27.29], [1.34, 7.18, 27.63], [3.99, 1.24, 29.37], [3.94, 6.17, 29.4], [1.28, 4.25, 29.89], [4.01, 12.33, 6.62], [1.34, 10.54, 7.37], [1.33, 15.6, 7.34], [4.01, 9.58, 9.04], [4.01, 14.64, 9.26], [1.34, 12.44, 10.11], [1.34, 16.6, 11.48], [4.01, 10.5, 12.22], [4.01, 13.89, 12.56], [1.34, 11.27, 14.04], [1.34, 14.67, 14.38], [4.01, 8.57, 15.13], [4.01, 12.76, 16.52], [1.34, 10.48, 17.26], [1.34, 15.47, 17.6], [4.01, 9.7, 19.08], [4.01, 14.69, 19.42], [1.34, 12.4, 20.16], [1.34, 16.6, 21.55], [4.01, 10.5, 22.3], [4.01, 13.89, 22.64], [1.34, 11.27, 24.12], [1.34, 14.67, 24.46], [4.01, 8.57, 25.2], [4.06, 12.69, 26.59], [1.49, 10.49, 27.32], [1.3, 15.38, 27.82], [4.21, 9.54, 29.17], [3.94, 14.44, 29.57], [1.67, 11.78, 30.67], [4.17, 5.96, 43.79], [1.95, 1.88, 42.96], [1.95, 4.45, 42.95], [4.54, 3.16, 41.97], [0.31, 5.95, 41.38], [2.98, 5.97, 40.96], [1.88, 3.17, 40.1], [4.59, 4.58, 39.26], [4.6, 1.76, 39.27], [1.89, 5.96, 38.34], [3.23, 3.16, 37.37], [0.55, 3.17, 37.37], [4.58, 6.06, 36.4], [1.91, 1.72, 35.55], [1.91, 4.56, 35.49], [4.64, 3.21, 34.72], [0.55, 5.77, 33.51], [3.3, 5.99, 33.68], [2.0, 2.98, 32.88], [4.19, 4.56, 31.58], [4.71, 2.05, 32.08], [4.17, 0.36, 43.79], [1.95, 13.06, 42.96], [1.95, 15.63, 42.95], [4.54, 14.34, 41.97], [0.31, 0.36, 41.38], [2.98, 0.37, 40.96], [1.88, 14.36, 40.1], [4.59, 15.76, 39.26], [4.6, 12.95, 39.27], [1.89, 0.37, 38.34], [3.23, 14.35, 37.37], [0.55, 14.35, 37.37], [4.59, 0.28, 36.43], [1.89, 12.85, 35.63], [1.91, 15.67, 35.48], [4.61, 14.32, 34.46], [0.62, 0.33, 33.67], [3.35, 0.36, 33.72], [1.96, 14.99, 32.27], [4.63, 15.94, 31.68], [4.46, 13.08, 31.79], [4.17, 11.55, 43.79], [1.95, 7.47, 42.96], [1.95, 10.04, 42.95], [4.54, 8.75, 41.97], [0.31, 11.54, 41.38], [2.98, 11.56, 40.96], [1.88, 8.76, 40.1], [4.59, 10.17, 39.26], [4.6, 7.36, 39.27], [1.89, 11.56, 38.34], [3.23, 8.76, 37.37], [0.55, 8.76, 37.37], [4.57, 11.59, 36.44], [1.81, 7.32, 35.46], [1.85, 10.1, 35.4], [4.52, 8.85, 34.53], [0.5, 11.69, 33.68], [3.2, 11.64, 33.67], [1.86, 8.25, 32.42], [4.51, 10.07, 31.95], [4.57, 7.4, 31.7]], "largest_force_eV_per_A": 0.015}, "run_times": ["structure search with the learned potential PET-MAD and D3 (123 atoms): 304 s on 16 vCPUs (AMD EPYC).", "r²SCAN+rVV10 potentials and edges of a bulk crystal in our DFT code (12 atoms): 5 s on 16 vCPUs (AMD EPYC).", "HSE06 band edges of a bulk crystal in our DFT code (12 atoms): 15 s on 16 vCPUs (Intel Xeon).", "r²SCAN+rVV10 relaxation of a slab in our DFT code, 7 runs (60 to 123 atoms): 135 to 1,229 s each on 16 vCPUs (Intel Xeon).", "r²SCAN+rVV10 single point of a slab in our DFT code, 7 runs (60 to 123 atoms): 91 to 898 s each on 16 vCPUs (Intel Xeon)."]}